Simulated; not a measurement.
{"what": "One He atom of 25 eV hits bare Si(100), with buckled dimers (p(2×2)), after adding 13.5 F per nm², along the normal, as an ion from a plasma would", "aimed_at": "point 1 of an evenly scattered sequence", "series": "Other records change one of the energy, the projectile, the angle, the aim and the surface.", "method": "Born–Oppenheimer dynamics on r²SCAN forces from plane-wave PAW DFT in VASP, at a cutoff of 400 eV, with the PAW files Si_GW, H_GW, F_GW_new and He_GW, the Γ point, Gaussian smearing of 0.08 eV and no dipole correction. Our script moved the atoms by velocity Verlet, with a varying time step. The slab was relaxed in r²SCAN, to forces of 0.04 eV/Å, and starts at rest, with no thermal or zero-point motion. The He arrives as a neutral atom with 25 eV far from the surface, and stands for an ion that has been neutralised on its way in. The atoms at the slab's back are on weak springs, with friction and a mass of at least 16 daltons, so that they take up the shock as a deep solid would. Atoms over 6.1 Å to the side of the first contact have a weaker friction, which takes up what would have spread sideways, unless the projectile has touched them or they're off their sites. Spin-polarised states are tried as atoms come loose. They're also tried every 70 steps while a bond is broken. From 122 fs on, up to 32 more trials come every four steps while a recoil of B, C, N, O, S, Se, Mo or W that has been torn from its bonds has no moment, or has come back with a high spin (when a lower one is tried), and up to 20 of them every ten steps while a bond is broken and there's no spin. A torn recoil counts as loose. If a trial's state is lower, and the atom or group that gains the moment is loose, that gets the difference back as motion, having been pulled back by too high a state. Otherwise the difference is lost. Whatever comes clear of the slab is taken out of the cell, and its energy is corrected for the rest of its way by calculating it and the slab apart. The run ends 60 fs after the last atom had 1 eV or was on its way out, or at a limit of time or steps. It goes on for up to 510 fs after the hardest collision while a halogen, or a projectile heavier than He, is driven in and most of the energy is potential, since it may then rebound. If a bond has changed, an atom other than H is over 2 Å from its place, or the slab has gained or lost an atom, it's then relaxed with its back held, which is a sudden quench.", "surface": "The slab was cut from the bulk crystal, with 7 atomic layers and an H-capped back. The lowest 2 layers and their H are held. The p(2×2) buckling stands in for the real face's closely related c(4×2). The modified layer is the lowest of 15,369 structures that a search on learned potentials tried, of which r²SCAN+rVV10 in our DFT code relaxed and ranked the best. It needn't be the form that a plasma leaves. For this impact it was repeated sideways, to 2 times the area. The cell is Si₁₁₂F₃₂H₃₂, over 236 Å², and 10.9 Å thick. Here only 64 atoms count as its back, and the rest are free. Before the impact, as judged by distance, 32 of the cell's 32 F atoms are already bonded to the host (as 4 SiF, 8 SiF₂ and 4 SiF₃).", "known_errors": "This is one trajectory, and no yield or mean. The first collision changes smoothly with the aim and the energy, but what leaves and what damage stays can change wholly with a shift of a few tenths of an Å, as a real surface's vibrations would bring. The surface is undamaged, where one under a plasma is soon disordered. The electrons stay in their ground state, so an ion's neutralisation energy and any heating of the electrons are left out. Along the part of its path that lies no more than 1 Å outside the slab, Lindhard and Scharff's formula puts the projectile's loss to them at 1.8 eV (7% of its energy), which is only a rough guide for so slow an atom. The usual cells' sizes and frictions were tested with the learned potential NEP89 and a ZBL repulsion, on 780 impacts of Ar at 25 to 75 eV on 13 surfaces, against cells of about 800 to 1,500 atoms, which for the amorphous ones were wider but no deeper. The projectile's fate was the same in 97%, and the energy that it kept differed by a mean 0.4% of the impact's. Where either cell lost an atom off its top, both lost as many in about 70%. The counts of broken bonds differed by 28% of their mean. This sort of impact hasn't been checked against measurements.", "depths": "Depths count down from the host's top, which is the highest atom of its own elements in the slab at rest, outside any loose molecule, and are negative above that. Bonds are judged by distance.", "first_atoms_near_the_line_of_flight_in_r²SCAN": [{"atom": "F", "depth_Å": -0.98, "off_the_line_by_Å": 0.72, "bonded_to": "1 Si", "its_shortest_bond_Å": 1.6, "Bader_charge_e": -0.84}, {"atom": "Si", "depth_Å": 0.19, "off_the_line_by_Å": 1.81, "bonded_to": "3 Si and 1 F", "its_shortest_bond_Å": 1.6, "Bader_charge_e": 0.87}, {"atom": "F", "depth_Å": 0.81, "off_the_line_by_Å": 1.44, "bonded_to": "1 Si", "its_shortest_bond_Å": 1.62, "Bader_charge_e": -0.86}, {"atom": "Si", "depth_Å": 2.35, "off_the_line_by_Å": 1.8, "bonded_to": "4 Si", "its_shortest_bond_Å": 2.33}], "outcome_in_r²SCAN": "The He is reflected, and keeps 6.69 eV (26.7% of its energy). Nothing else leaves within 271 fs. Once relaxed, atoms of the slab that have moved by over 1 Å: 3 F (the deepest began 0.5 Å beneath the host's top), of which 1 took a like atom's place (1 with no change of bonds, as when a group turns). The furthest move is 2.75 Å. Bonds between its remaining atoms that are broken: none. New ones: none. That is only a rearrangement, within 0.2 eV of the untouched slab's energy.", "the_trajectory_in_r²SCAN": {"fs": 271, "steps": 209, "the_projectile's_greatest_depth_Å": 1.2, "its_closest_approaches_Å": {"F": 0.96, "Si": 1.26}, "what_came_clear": [{"what": "He", "through": "the top", "clear_after_fs": 78, "kinetic_energy_far_away_eV": 6.69, "degrees_from_the_normal": 40, "turned_by_degrees": 140, "cost_of_the_rest_of_its_way_when_taken_out_eV": 0.0}], "greatest_kinetic_energy_of_one_of_the_slab's_atoms_eV": {"Si": {"in_the_trajectory": 2.56, "from_a_head-on_collision_of_two_free_atoms": 10.92}, "F": {"in_the_trajectory": 7.0, "from_a_head-on_collision_of_two_free_atoms": 14.37}}, "where_the_energy_is_at_the_end_eV": {"the_motion_of_all_that_left": 6.69, "the_motion_of_all_that_stayed": 7.85, "potential_energy": 6.62, "taken_up_by_friction": 3.9, "lost_by_the_total's_error": -0.06}, "some_steps": {"columns": ["fs", "the projectile's depth, Å", "its kinetic energy, eV", "its nearest atom, Å", "the slab's kinetic energy, eV", "the potential energy, eV"], "rows": [[0.4, -3.7, 24.99, "F 2.81", 0.0, 0.01], [2.2, -3.05, 24.92, "F 2.19", 0.0, 0.08], [4.1, -2.4, 23.99, "F 1.60", 0.0, 1.0], [6.0, -1.79, 17.84, "F 1.11", 0.17, 6.99], [8.6, -1.19, 16.6, "F 1.17", 2.42, 5.92], [10.8, -0.81, 20.24, "F 1.74", 2.72, 1.99], [12.9, -0.48, 17.92, "F 1.35", 2.06, 5.0], [15.1, -0.25, 16.06, "F 1.33", 2.45, 6.48], [24.0, 0.34, 4.82, "F 0.96", 4.92, 15.29], [25.1, 0.43, 4.13, "F 1.01", 6.79, 14.05], [43.9, 0.66, 5.92, "F 1.40", 8.64, 10.37], [58.9, -1.48, 5.83, "F 1.63", 8.08, 10.92], [77.1, -3.98, 6.69, "F 3.19", 6.47, 11.56], [118.8, null, null, null, 6.36, 11.22], [242.7, null, null, null, 8.02, 7.17]]}}, "the_hardest_collision": {"about": "The step with the greatest force on the projectile, before anything had left. Its potential energy counts from the slab at rest and the projectile far away, and is a single point in each method on r²SCAN's structures. ", "fs": 24.0, "depth_Å": 0.34, "nearest_atom": "F", "distance_Å": 0.96, "r²SCAN_force_eV_per_Å": 43.0, "the_projectile's_kinetic_energy_eV": 4.82, "potential_energy_eV": {"r²SCAN": 15.29, "r²SCAN+rVV10": 15.24, "PBEsol": 14.46, "RPBE": 15.32}, "the_methods'_spread": "0.86 eV, which is 3% of the impact's energy"}, "afterwards": {"about": "The slab was relaxed in r²SCAN to forces of 0.06 eV/Å, which can leave a few tenths of an eV of strain. The lasting energy is that of this slab, and of each atom or group that was taken out, relaxed and at rest, over the untouched slab's and the free projectile's. The other methods' are single points on r²SCAN's structures. One k-point couples the damage to its periodic images, so each method's value includes +0.01 eV, by which a shifted 2×2 mesh changes r²SCAN's on the same structures.", "lasting_energy_eV (negative is downhill)": {"r²SCAN": 0.17, "r²SCAN+rVV10": 0.17, "PBEsol": 0.15, "RPBE": 0.23}, "methods_on_its_sign": "too near zero to tell", "starting_places_with_no_like_atom_within_1_Å": "2 F", "the_furthest_moves_of_over_1_Å": ["F from -2.40 0.46 -0.53 to -2.04 -1.92 0.79", "F from -2.54 -1.67 0.95 to -4.55 -1.94 0.80", "F from -4.62 -0.41 0.35 to -3.33 0.21 0.17"]}, "starting_structure": {"about": "36 atoms at and beneath the first contact, relaxed in r²SCAN. All places are in Cartesian Å, with x and y from the aim, and z from the host's top. The line of flight crosses x = y = 0 at z = 2.95.", "cell": [[10.872, 10.872, 0.0], [-10.872, 10.872, 0.0], [0.0, 0.0, 24.9]], "r²SCAN_gap_on_these_k-points_eV": 1.62, "atoms": ["F 0.38 0.60 0.98", "F -2.54 -1.67 0.95", "F 3.35 3.50 0.78", "F 3.62 0.01 0.70", "F 1.20 4.84 0.59", "F 1.09 -2.90 0.53", "F -4.49 2.67 0.50", "F -1.41 4.64 0.39", "F 4.21 -2.55 0.37", "F -4.62 -0.41 0.35", "Si 1.97 3.58 0.00", "Si 1.03 1.49 -0.19", "Si -3.22 -0.88 -0.23", "F -2.96 -4.29 -0.22", "F -2.40 0.46 -0.53", "F 3.19 -4.66 -0.55", "Si 3.11 0.36 -0.78", "F -0.44 -1.37 -0.81", "Si 0.69 -2.52 -0.96", "Si -4.84 2.99 -1.02", "Si 4.85 1.30 -2.12", "Si -0.44 -4.18 -2.14", "Si 2.34 -1.38 -2.16", "Si -3.13 4.01 -2.23", "Si -3.62 -1.88 -2.29", "Si 0.19 1.79 -2.35", "Si 1.89 3.54 -2.37", "Si -4.59 -0.07 -3.47", "Si -1.69 2.68 -3.48", "Si -1.81 -2.81 -3.51", "Si 3.74 -2.72 -3.51", "Si 1.02 -0.02 -3.59", "Si 3.64 2.65 -3.61", "Si -3.13 1.29 -4.78", "Si -0.45 -1.38 -4.83", "Si 2.35 1.28 -5.00"]}, "run_times": ["r²SCAN relaxation in VASP (176 atoms): 3,871 s on 32 vCPUs (AMD EPYC).", "single points of a free atom or molecule in VASP, in several spin states (r²SCAN) (1 atoms): 33 s on 16 vCPUs (AMD EPYC).", "a leg of a r²SCAN trajectory in VASP, 3 runs (177 atoms): 5,984 to 7,296 s each on 32 vCPUs (AMD EPYC, Intel Xeon).", "r²SCAN relaxation in VASP, after an impact (176 atoms): 6,219 s on 32 vCPUs (AMD EPYC).", "single points in VASP (r²SCAN, r²SCAN+rVV10, PBEsol, RPBE), 3 runs (176 to 177 atoms): 485 to 888 s each on 32 vCPUs (AMD EPYC).", "single points of a free atom or molecule in VASP, in several spin states (r²SCAN, r²SCAN+rVV10, PBEsol, RPBE) (1 atoms): 79 s on 16 vCPUs (AMD EPYC).", "single point in VASP (r²SCAN), 2 runs (176 atoms): 608 to 701 s each on 32 vCPUs (AMD EPYC).", "r²SCAN single point in VASP, with Bader's charges by critic2 (176 atoms): 1,008 s on 32 vCPUs (AMD EPYC)."]}